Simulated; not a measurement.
{"series": "Thermal ALD on D0₂₃-ZrAl₃(110) with Al(CH3CH(CH2)CH3)3", "what_changes": "the metal's precursor", "about": "These values are gathered from the members' own records, and the series may have further members that aren't given here. A pair of members is compared in the methods that have both. The methods disagree on it if two put it in opposite orders, each by more than any stated margin, and it's otherwise too close to tell if one is within that margin. Signs are counted likewise. A percentage is null where the mean size is within the margin. Agreement between methods doesn't show that they're right.", "quantities": [{"quantity": "the lowest temperature at which the film grows, limited or not, in K", "methods_and_checks": ["Our own mean-field simulations of thermal ALD on one face of the film, every 25 °C from 50 to 650 °C, with rate constants from plane-wave DFT: rev-vdW-DF2's structures and vibrations, and each functional's single points. Doses are 10 Pa of the precursor for 2 s and 100 Pa of each co-reactant for 10 s. optB88-vdW is close kin to rev-vdW-DF2, and RPBE has no dispersion, which can give a molecule a false barrier to landing. The model has only the film's own surface and buries free carbon only where a quantity says so, so it can miss the decomposition that ends a real window. It assumes that by-products never return, so that an uphill cycle can run, that a dose of Si or B limits itself, and that just one layer of a compound film can react in a cycle, and mixes freely. It also assumes that H and a co-reactant's own species don't crowd the precursor's, though in DFT's layers they do. Many windows rest on that, so a note gives rev-vdW-DF2's value with shared crowding where it differs. Each cycle has its own list of steps, whose choice can change a carbon-bearing precursor's growth hundreds of times, and decide whether there is any. A full layer can jam, since a step's products need their whole size in it, which can give a false lack of growth. Growth can be very sensitive to those sizes: making one residue 7% smaller cut one cycle's a hundredfold, and giving fragments that differ only in H their own sizes, in place of one, moved some onsets by over 200 K, in several functionals alike. Growth counts as the film's where it's near its composition, the precursor doesn't go on depositing with its residues, and no one foreign solid stays favoured, with over one atom a nm² of its foreign elements on the face, through all the doses (in unlimited growth, the precursor's) of the last cycle, or of most of the last ones where they swing. One usually is after some dose, so a real film may be impure. Growth doesn't count as self-limited where a longer dose of the precursor, or of a co-reactant with Al or Zn, was found to raise the deposit steeply, to several layers. All four functionals put every checked deposition from a halide, a carbonyl or RuO4 too far uphill, by about half of its enthalpy's mean size, so a lack of growth, or etching, may be false even where they agree. This model missed our pass mark against published processes (70% of each outcome right, and temperatures within 50 K, better than guessing their median and 75% in order). So did an earlier version, whose cases guided its changes. It ran at its own doses, on flat faces, and is fitted to no case, but wasn't built blind to any. Growth counted, self-limited or not, at any temperature that the paper tried, unless one foreign solid stayed favoured. The figures are rev-vdW-DF2's. Its new cases are too few for a pass. Of 6 processes that grew the metal, it grew it in 3, but all of those are just old cases with one more dose. In 6 that grew an oxide or a nitride, it grew no metal, but nothing else either. For 7 precursors, its temperatures of decomposition were a mean 219 K from the published ones (42% of the absolute temperature; +162 K with its sign), or 120 K (23%; +40 K) if their carbon can become graphite, against 85 K for guessing their median. Many of the published ones are only upper bounds, and one is disputed. On the old cases, which are no test of the changes, it grew the metal in 19 of the 24 that did (RPBE in 4, and rev-vdW-DF2 in 2 if every adsorbate crowds every other), and wrongly in 3 of the 11 that didn't. It was off by 78 K (16%; +58 K) in 18 lowest reported temperatures of growth, against 47 K for guessing, and by 267 K (50%; +255 K) in 8 of decomposition, or 126 K (24%; +37 K) with graphite, against 86 K. Temperatures outside 50 to 650 °C count as those ends, and without graphite 9 of the 15 precursors didn't decompose below 650 °C. Most of the processes that grew the metal burn the ligands of Ru, Rh or Ir, and none confirms the model's growth from a chloride, or of a silicide or an aluminide. The model also missed our pass mark on published processes for Co, Cu, Ni, Pt, W and four nitrides, with no silicide or aluminide among them. They were listed beforehand, but the model was then changed after runs on closely related cycles, and a few weren't calculated. In rev-vdW-DF2 it grew the metal in 13 of 15 that did (7 if every adsorbate crowds every other, and 4 in RPBE), though two of those were only a Cu precursor's own decomposition. The count stayed at 13 until more of nitrogen's steps were added, which made it 14, but that came after these results had been seen, so the gain is no test. It grew the metal in just 2 of 12 more that had been set aside as poorer tests. It grew a conducting nitride in 2 of 10 that did, and only from 450 °C. Of 28 that gave an oxide, another nitride or nothing, it wrongly grew the conductor in 11 (4 with that crowding), and nothing in 14. With O₂ or O₃ as the only co-reactant, all 12 processes of Co, Cu, Ni and W really gave oxides, but it gave the metal in 7. It was off by a mean 122 K (23% of the absolute temperature; +89 K with its sign) in 11 lowest reported temperatures of growth, most of all on the nitrides, against 79 K for guessing their median. In 11 temperatures of decomposition, many only bounds and none on Cu or Ni, it was off by 264 K (51%; +264 K), or 135 K (26%; +84 K) with graphite, against 66 K. Those figures count as 650 °C the 2 that didn't grow below that, and the 7 that didn't decompose (1 with graphite)."], "members": [{"member": "Zr(CH3)2Cp2", "note": "None up to 923 K in rev-vdW-DF2, r²SCAN+rVV10, optB88-vdW and RPBE. The precursor's carbon has no sink in the model's main runs, so any that stays shuts the face, and limits the growth by assumption. A lack of deposition by the precursor alone, or a window's upper end, is therefore no sign that it's stable. In the other limit, if its carbon can also become graphite with no barrier, which may be too easy, the precursor alone first goes on depositing at 500 °C in rev-vdW-DF2. Only bare C atoms and chains become graphite, so any other fragments can jam the face, and delay that by over 100 K."}, {"member": "Zr(CH3O)(MeCp)2(CH3)", "note": "None up to 923 K in rev-vdW-DF2, r²SCAN+rVV10, optB88-vdW and RPBE. The precursor's carbon has no sink in the model's main runs, so any that stays shuts the face, and limits the growth by assumption. A lack of deposition by the precursor alone, or a window's upper end, is therefore no sign that it's stable. In the other limit, if its carbon can also become graphite with no barrier, which may be too easy, the precursor alone still stops up to 650 °C in rev-vdW-DF2. Other residues, or fragments that don't reach bare C, can still shut the face, so that is no sign of stability either."}, {"member": "Zr(N(CH3)2)3Cp", "note": "None up to 923 K in rev-vdW-DF2, r²SCAN+rVV10, optB88-vdW and RPBE. The precursor's carbon has no sink in the model's main runs, so any that stays shuts the face, and limits the growth by assumption. A lack of deposition by the precursor alone, or a window's upper end, is therefore no sign that it's stable. In the other limit, if its carbon can also become graphite with no barrier, which may be too easy, the precursor alone first goes on depositing at 500 °C in rev-vdW-DF2. Only bare C atoms and chains become graphite, so any other fragments can jam the face, and delay that by over 100 K."}, {"member": "Zr(N(CH3)2)4", "note": "None up to 923 K in rev-vdW-DF2, r²SCAN+rVV10, optB88-vdW and RPBE. Any metal from the precursor by itself grows at this compound face's rates, though it would soon cover the face, so such growth may be false. The precursor's carbon has no sink in the model's main runs, so any that stays shuts the face, and limits the growth by assumption. A lack of deposition by the precursor alone, or a window's upper end, is therefore no sign that it's stable. In the other limit, if its carbon can also become graphite with no barrier, which may be too easy, the precursor alone first goes on depositing at 225 °C in rev-vdW-DF2. Only bare C atoms and chains become graphite, so any other fragments can jam the face, and delay that by over 100 K. Near or below the simulated amounts of N*, DFT's layers rebuild the face or react, so their saturation is unsure, and a real face may go on reacting."}, {"member": "ZrBr4", "note": "None up to 923 K in rev-vdW-DF2, r²SCAN+rVV10 and optB88-vdW. In rev-vdW-DF2 at 300 to 400 °C a dose converts or removes nearly all of the main solid in the one layer within reach, so with a deeper reach it might go on.", "RPBE": 448.0}, {"member": "ZrCl4", "note": "None up to 923 K in rev-vdW-DF2, r²SCAN+rVV10 and optB88-vdW. In rev-vdW-DF2 at 300 to 400 °C a dose converts or removes nearly all of the main solid in the one layer within reach, so with a deeper reach it might go on.", "RPBE": 473.0}, {"member": "ZrCp2Cl2", "note": "None up to 923 K in rev-vdW-DF2, r²SCAN+rVV10, optB88-vdW and RPBE. The precursor's carbon has no sink in the model's main runs, so any that stays shuts the face, and limits the growth by assumption. A lack of deposition by the precursor alone, or a window's upper end, is therefore no sign that it's stable. In the other limit, if its carbon can also become graphite with no barrier, which may be too easy, the precursor alone first goes on depositing at 375 °C in rev-vdW-DF2. Only bare C atoms and chains become graphite, so any other fragments can jam the face, and delay that by over 100 K."}, {"member": "ZrCpCl3", "note": "None up to 923 K in rev-vdW-DF2, r²SCAN+rVV10, optB88-vdW and RPBE. The precursor's carbon has no sink in the model's main runs, so any that stays shuts the face, and limits the growth by assumption. A lack of deposition by the precursor alone, or a window's upper end, is therefore no sign that it's stable. In the other limit, if its carbon can also become graphite with no barrier, which may be too easy, the precursor alone first goes on depositing at 450 °C in rev-vdW-DF2. Only bare C atoms and chains become graphite, so any other fragments can jam the face, and delay that by over 100 K. In r²SCAN+rVV10 the equations couldn't be integrated at some temperatures up to 400 °C, which count as giving no growth."}, {"member": "ZrF4", "note": "None up to 923 K in rev-vdW-DF2, r²SCAN+rVV10, optB88-vdW and RPBE. AlF or AlF3 or ZrF3 leaves as fast as its vapour pressure in the model allows at 275 to 425 °C in rev-vdW-DF2; 425 to 600 °C in r²SCAN+rVV10; 275 to 375 and 450 to 475 °C in optB88-vdW. That rate is an upper bound, and the pressure can be several powers of ten off, so any etching, onset or end of growth there is unsure. In rev-vdW-DF2 ZrF4's dose is over 10,000 times its vapour pressure at 50 to 225 °C, so it would probably just condense there. The model doesn't let it, so any growth there may be false. In rev-vdW-DF2 at 375 to 400 °C a dose converts or removes nearly all of the main solid in the one layer within reach, so with a deeper reach it might go on."}, {"member": "ZrI4", "note": "None up to 923 K in rev-vdW-DF2, r²SCAN+rVV10 and optB88-vdW. The cycles already deposit from 348 K in r²SCAN+rVV10 (solid ZrH2) and 348 K in optB88-vdW (solid ZrH2), and only the favouring of that solid keeps this from counting. How much of it would form wasn't calculated. In rev-vdW-DF2 at 250 to 400 °C a dose converts or removes nearly all of the main solid in the one layer within reach, so with a deeper reach it might go on.", "RPBE": 448.0}]}, {"quantity": "the lowest temperature at which one dose of the precursor by itself leaves a C atom a nm² in broken ligands, in K", "methods_and_checks": ["Our own mean-field simulations of thermal ALD on one face of the film, every 25 °C from 50 to 650 °C, with rate constants from plane-wave DFT: rev-vdW-DF2's structures and vibrations, and each functional's single points. Doses are 10 Pa of the precursor for 2 s and 100 Pa of each co-reactant for 10 s. optB88-vdW is close kin to rev-vdW-DF2, and RPBE has no dispersion, which can give a molecule a false barrier to landing. The model has only the film's own surface and buries free carbon only where a quantity says so, so it can miss the decomposition that ends a real window. It assumes that by-products never return, so that an uphill cycle can run, that a dose of Si or B limits itself, and that just one layer of a compound film can react in a cycle, and mixes freely. It also assumes that H and a co-reactant's own species don't crowd the precursor's, though in DFT's layers they do. Many windows rest on that, so a note gives rev-vdW-DF2's value with shared crowding where it differs. Each cycle has its own list of steps, whose choice can change a carbon-bearing precursor's growth hundreds of times, and decide whether there is any. A full layer can jam, since a step's products need their whole size in it, which can give a false lack of growth. Growth can be very sensitive to those sizes: making one residue 7% smaller cut one cycle's a hundredfold, and giving fragments that differ only in H their own sizes, in place of one, moved some onsets by over 200 K, in several functionals alike. Growth counts as the film's where it's near its composition, the precursor doesn't go on depositing with its residues, and no one foreign solid stays favoured, with over one atom a nm² of its foreign elements on the face, through all the doses (in unlimited growth, the precursor's) of the last cycle, or of most of the last ones where they swing. One usually is after some dose, so a real film may be impure. Growth doesn't count as self-limited where a longer dose of the precursor, or of a co-reactant with Al or Zn, was found to raise the deposit steeply, to several layers. All four functionals put every checked deposition from a halide, a carbonyl or RuO4 too far uphill, by about half of its enthalpy's mean size, so a lack of growth, or etching, may be false even where they agree. This model missed our pass mark against published processes (70% of each outcome right, and temperatures within 50 K, better than guessing their median and 75% in order). So did an earlier version, whose cases guided its changes. It ran at its own doses, on flat faces, and is fitted to no case, but wasn't built blind to any. Growth counted, self-limited or not, at any temperature that the paper tried, unless one foreign solid stayed favoured. The figures are rev-vdW-DF2's. Its new cases are too few for a pass. Of 6 processes that grew the metal, it grew it in 3, but all of those are just old cases with one more dose. In 6 that grew an oxide or a nitride, it grew no metal, but nothing else either. For 7 precursors, its temperatures of decomposition were a mean 219 K from the published ones (42% of the absolute temperature; +162 K with its sign), or 120 K (23%; +40 K) if their carbon can become graphite, against 85 K for guessing their median. Many of the published ones are only upper bounds, and one is disputed. On the old cases, which are no test of the changes, it grew the metal in 19 of the 24 that did (RPBE in 4, and rev-vdW-DF2 in 2 if every adsorbate crowds every other), and wrongly in 3 of the 11 that didn't. It was off by 78 K (16%; +58 K) in 18 lowest reported temperatures of growth, against 47 K for guessing, and by 267 K (50%; +255 K) in 8 of decomposition, or 126 K (24%; +37 K) with graphite, against 86 K. Temperatures outside 50 to 650 °C count as those ends, and without graphite 9 of the 15 precursors didn't decompose below 650 °C. Most of the processes that grew the metal burn the ligands of Ru, Rh or Ir, and none confirms the model's growth from a chloride, or of a silicide or an aluminide. The model also missed our pass mark on published processes for Co, Cu, Ni, Pt, W and four nitrides, with no silicide or aluminide among them. They were listed beforehand, but the model was then changed after runs on closely related cycles, and a few weren't calculated. In rev-vdW-DF2 it grew the metal in 13 of 15 that did (7 if every adsorbate crowds every other, and 4 in RPBE), though two of those were only a Cu precursor's own decomposition. The count stayed at 13 until more of nitrogen's steps were added, which made it 14, but that came after these results had been seen, so the gain is no test. It grew the metal in just 2 of 12 more that had been set aside as poorer tests. It grew a conducting nitride in 2 of 10 that did, and only from 450 °C. Of 28 that gave an oxide, another nitride or nothing, it wrongly grew the conductor in 11 (4 with that crowding), and nothing in 14. With O₂ or O₃ as the only co-reactant, all 12 processes of Co, Cu, Ni and W really gave oxides, but it gave the metal in 7. It was off by a mean 122 K (23% of the absolute temperature; +89 K with its sign) in 11 lowest reported temperatures of growth, most of all on the nitrides, against 79 K for guessing their median. In 11 temperatures of decomposition, many only bounds and none on Cu or Ni, it was off by 264 K (51%; +264 K), or 135 K (26%; +84 K) with graphite, against 66 K. Those figures count as 650 °C the 2 that didn't grow below that, and the 7 that didn't decompose (1 with graphite)."], "members": [{"member": "Zr(CH3)2Cp2", "note": "None up to 923 K in RPBE. With shared crowding, 398 K. The precursor's carbon has no sink in the model's main runs, so any that stays shuts the face, and limits the growth by assumption. A lack of deposition by the precursor alone, or a window's upper end, is therefore no sign that it's stable. In the other limit, if its carbon can also become graphite with no barrier, which may be too easy, the precursor alone first goes on depositing at 500 °C in rev-vdW-DF2. Only bare C atoms and chains become graphite, so any other fragments can jam the face, and delay that by over 100 K.", "rev-vdW-DF2": 373.0, "r²SCAN+rVV10": 398.0, "optB88-vdW": 423.0}, {"member": "Zr(CH3O)(MeCp)2(CH3)", "note": "None up to 923 K in RPBE. With shared crowding, 423 K. The precursor's carbon has no sink in the model's main runs, so any that stays shuts the face, and limits the growth by assumption. A lack of deposition by the precursor alone, or a window's upper end, is therefore no sign that it's stable. In the other limit, if its carbon can also become graphite with no barrier, which may be too easy, the precursor alone still stops up to 650 °C in rev-vdW-DF2. Other residues, or fragments that don't reach bare C, can still shut the face, so that is no sign of stability either.", "rev-vdW-DF2": 398.0, "r²SCAN+rVV10": 398.0, "optB88-vdW": 423.0}, {"member": "Zr(N(CH3)2)3Cp", "note": "None up to 923 K in RPBE. With shared crowding, 548 K. The precursor's carbon has no sink in the model's main runs, so any that stays shuts the face, and limits the growth by assumption. A lack of deposition by the precursor alone, or a window's upper end, is therefore no sign that it's stable. In the other limit, if its carbon can also become graphite with no barrier, which may be too easy, the precursor alone first goes on depositing at 500 °C in rev-vdW-DF2. Only bare C atoms and chains become graphite, so any other fragments can jam the face, and delay that by over 100 K.", "rev-vdW-DF2": 523.0, "r²SCAN+rVV10": 548.0, "optB88-vdW": 498.0}, {"member": "Zr(N(CH3)2)4", "note": "None up to 923 K in RPBE. With shared crowding, 373 K. Any metal from the precursor by itself grows at this compound face's rates, though it would soon cover the face, so such growth may be false. The precursor's carbon has no sink in the model's main runs, so any that stays shuts the face, and limits the growth by assumption. A lack of deposition by the precursor alone, or a window's upper end, is therefore no sign that it's stable. In the other limit, if its carbon can also become graphite with no barrier, which may be too easy, the precursor alone first goes on depositing at 225 °C in rev-vdW-DF2. Only bare C atoms and chains become graphite, so any other fragments can jam the face, and delay that by over 100 K. Near or below the simulated amounts of N*, DFT's layers rebuild the face or react, so their saturation is unsure, and a real face may go on reacting.", "rev-vdW-DF2": 348.0, "r²SCAN+rVV10": 423.0, "optB88-vdW": 348.0}, {"member": "ZrCp2Cl2", "note": "None up to 923 K in RPBE. With shared crowding, 398 K. The precursor's carbon has no sink in the model's main runs, so any that stays shuts the face, and limits the growth by assumption. A lack of deposition by the precursor alone, or a window's upper end, is therefore no sign that it's stable. In the other limit, if its carbon can also become graphite with no barrier, which may be too easy, the precursor alone first goes on depositing at 375 °C in rev-vdW-DF2. Only bare C atoms and chains become graphite, so any other fragments can jam the face, and delay that by over 100 K.", "rev-vdW-DF2": 373.0, "r²SCAN+rVV10": 398.0, "optB88-vdW": 423.0}, {"member": "ZrCpCl3", "note": "None up to 923 K in RPBE. With shared crowding, 373 K. The precursor's carbon has no sink in the model's main runs, so any that stays shuts the face, and limits the growth by assumption. A lack of deposition by the precursor alone, or a window's upper end, is therefore no sign that it's stable. In the other limit, if its carbon can also become graphite with no barrier, which may be too easy, the precursor alone first goes on depositing at 450 °C in rev-vdW-DF2. Only bare C atoms and chains become graphite, so any other fragments can jam the face, and delay that by over 100 K. In r²SCAN+rVV10 the equations couldn't be integrated at some temperatures up to 400 °C, which count as giving no growth.", "rev-vdW-DF2": 473.0, "r²SCAN+rVV10": 498.0, "optB88-vdW": 473.0}], "agreement": {"margin": 25.0, "all methods": {"on_each_member's_sign": {"agree": 6, "disagree": 0}, "on_each_pair's_order": {"agree": 8, "disagree": 0, "too_close_to_tell": 7}}, "r²SCAN+rVV10 against rev-vdW-DF2": {"on_each_member's_sign": {"agree": 6, "disagree": 0}, "on_each_pair's_order": {"agree": 9, "disagree": 0, "too_close_to_tell": 6}, "mean_difference": 29.2, "mean_absolute_difference_as_percent_of_the_mean_size": 7.0, "mean_absolute_difference_in_changes_between_members_as_percent_of_their_mean_size": 31.2}, "optB88-vdW against rev-vdW-DF2": {"on_each_member's_sign": {"agree": 6, "disagree": 0}, "on_each_pair's_order": {"agree": 9, "disagree": 0, "too_close_to_tell": 6}, "mean_difference": 16.7, "mean_absolute_difference_as_percent_of_the_mean_size": 6.0, "mean_absolute_difference_in_changes_between_members_as_percent_of_their_mean_size": 45.8}}}, {"quantity": "the lowest temperature at which the precursor by itself goes on depositing if its carbon can also become graphite with no barrier, in K", "methods_and_checks": ["Our own mean-field simulations of thermal ALD on one face of the film, every 25 °C from 50 to 650 °C, with rate constants from plane-wave DFT: rev-vdW-DF2's structures and vibrations, and each functional's single points. Doses are 10 Pa of the precursor for 2 s and 100 Pa of each co-reactant for 10 s. optB88-vdW is close kin to rev-vdW-DF2, and RPBE has no dispersion, which can give a molecule a false barrier to landing. The model has only the film's own surface and buries free carbon only where a quantity says so, so it can miss the decomposition that ends a real window. It assumes that by-products never return, so that an uphill cycle can run, that a dose of Si or B limits itself, and that just one layer of a compound film can react in a cycle, and mixes freely. It also assumes that H and a co-reactant's own species don't crowd the precursor's, though in DFT's layers they do. Many windows rest on that, so a note gives rev-vdW-DF2's value with shared crowding where it differs. Each cycle has its own list of steps, whose choice can change a carbon-bearing precursor's growth hundreds of times, and decide whether there is any. A full layer can jam, since a step's products need their whole size in it, which can give a false lack of growth. Growth can be very sensitive to those sizes: making one residue 7% smaller cut one cycle's a hundredfold, and giving fragments that differ only in H their own sizes, in place of one, moved some onsets by over 200 K, in several functionals alike. Growth counts as the film's where it's near its composition, the precursor doesn't go on depositing with its residues, and no one foreign solid stays favoured, with over one atom a nm² of its foreign elements on the face, through all the doses (in unlimited growth, the precursor's) of the last cycle, or of most of the last ones where they swing. One usually is after some dose, so a real film may be impure. Growth doesn't count as self-limited where a longer dose of the precursor, or of a co-reactant with Al or Zn, was found to raise the deposit steeply, to several layers. All four functionals put every checked deposition from a halide, a carbonyl or RuO4 too far uphill, by about half of its enthalpy's mean size, so a lack of growth, or etching, may be false even where they agree. This model missed our pass mark against published processes (70% of each outcome right, and temperatures within 50 K, better than guessing their median and 75% in order). So did an earlier version, whose cases guided its changes. It ran at its own doses, on flat faces, and is fitted to no case, but wasn't built blind to any. Growth counted, self-limited or not, at any temperature that the paper tried, unless one foreign solid stayed favoured. The figures are rev-vdW-DF2's. Its new cases are too few for a pass. Of 6 processes that grew the metal, it grew it in 3, but all of those are just old cases with one more dose. In 6 that grew an oxide or a nitride, it grew no metal, but nothing else either. For 7 precursors, its temperatures of decomposition were a mean 219 K from the published ones (42% of the absolute temperature; +162 K with its sign), or 120 K (23%; +40 K) if their carbon can become graphite, against 85 K for guessing their median. Many of the published ones are only upper bounds, and one is disputed. On the old cases, which are no test of the changes, it grew the metal in 19 of the 24 that did (RPBE in 4, and rev-vdW-DF2 in 2 if every adsorbate crowds every other), and wrongly in 3 of the 11 that didn't. It was off by 78 K (16%; +58 K) in 18 lowest reported temperatures of growth, against 47 K for guessing, and by 267 K (50%; +255 K) in 8 of decomposition, or 126 K (24%; +37 K) with graphite, against 86 K. Temperatures outside 50 to 650 °C count as those ends, and without graphite 9 of the 15 precursors didn't decompose below 650 °C. Most of the processes that grew the metal burn the ligands of Ru, Rh or Ir, and none confirms the model's growth from a chloride, or of a silicide or an aluminide. The model also missed our pass mark on published processes for Co, Cu, Ni, Pt, W and four nitrides, with no silicide or aluminide among them. They were listed beforehand, but the model was then changed after runs on closely related cycles, and a few weren't calculated. In rev-vdW-DF2 it grew the metal in 13 of 15 that did (7 if every adsorbate crowds every other, and 4 in RPBE), though two of those were only a Cu precursor's own decomposition. The count stayed at 13 until more of nitrogen's steps were added, which made it 14, but that came after these results had been seen, so the gain is no test. It grew the metal in just 2 of 12 more that had been set aside as poorer tests. It grew a conducting nitride in 2 of 10 that did, and only from 450 °C. Of 28 that gave an oxide, another nitride or nothing, it wrongly grew the conductor in 11 (4 with that crowding), and nothing in 14. With O₂ or O₃ as the only co-reactant, all 12 processes of Co, Cu, Ni and W really gave oxides, but it gave the metal in 7. It was off by a mean 122 K (23% of the absolute temperature; +89 K with its sign) in 11 lowest reported temperatures of growth, most of all on the nitrides, against 79 K for guessing their median. In 11 temperatures of decomposition, many only bounds and none on Cu or Ni, it was off by 264 K (51%; +264 K), or 135 K (26%; +84 K) with graphite, against 66 K. Those figures count as 650 °C the 2 that didn't grow below that, and the 7 that didn't decompose (1 with graphite)."], "members": [{"member": "Zr(CH3)2Cp2", "note": "No temperature can be given in RPBE. The precursor's carbon has no sink in the model's main runs, so any that stays shuts the face, and limits the growth by assumption. A lack of deposition by the precursor alone, or a window's upper end, is therefore no sign that it's stable. In the other limit, if its carbon can also become graphite with no barrier, which may be too easy, the precursor alone first goes on depositing at 500 °C in rev-vdW-DF2. Only bare C atoms and chains become graphite, so any other fragments can jam the face, and delay that by over 100 K.", "rev-vdW-DF2": 773.0, "r²SCAN+rVV10": 823.0, "optB88-vdW": 748.0}, {"member": "Zr(CH3O)(MeCp)2(CH3)", "note": "No temperature can be given in rev-vdW-DF2, r²SCAN+rVV10, optB88-vdW and RPBE. The precursor's carbon has no sink in the model's main runs, so any that stays shuts the face, and limits the growth by assumption. A lack of deposition by the precursor alone, or a window's upper end, is therefore no sign that it's stable. In the other limit, if its carbon can also become graphite with no barrier, which may be too easy, the precursor alone still stops up to 650 °C in rev-vdW-DF2. Other residues, or fragments that don't reach bare C, can still shut the face, so that is no sign of stability either."}, {"member": "Zr(N(CH3)2)3Cp", "note": "No temperature can be given in RPBE. The precursor's carbon has no sink in the model's main runs, so any that stays shuts the face, and limits the growth by assumption. A lack of deposition by the precursor alone, or a window's upper end, is therefore no sign that it's stable. In the other limit, if its carbon can also become graphite with no barrier, which may be too easy, the precursor alone first goes on depositing at 500 °C in rev-vdW-DF2. Only bare C atoms and chains become graphite, so any other fragments can jam the face, and delay that by over 100 K.", "rev-vdW-DF2": 773.0, "r²SCAN+rVV10": 823.0, "optB88-vdW": 748.0}, {"member": "Zr(N(CH3)2)4", "note": "No temperature can be given in RPBE. Any metal from the precursor by itself grows at this compound face's rates, though it would soon cover the face, so such growth may be false. The precursor's carbon has no sink in the model's main runs, so any that stays shuts the face, and limits the growth by assumption. A lack of deposition by the precursor alone, or a window's upper end, is therefore no sign that it's stable. In the other limit, if its carbon can also become graphite with no barrier, which may be too easy, the precursor alone first goes on depositing at 225 °C in rev-vdW-DF2. Only bare C atoms and chains become graphite, so any other fragments can jam the face, and delay that by over 100 K. Near or below the simulated amounts of N*, DFT's layers rebuild the face or react, so their saturation is unsure, and a real face may go on reacting.", "rev-vdW-DF2": 498.0, "r²SCAN+rVV10": 573.0, "optB88-vdW": 498.0}, {"member": "ZrCp2Cl2", "note": "No temperature can be given in RPBE. The precursor's carbon has no sink in the model's main runs, so any that stays shuts the face, and limits the growth by assumption. A lack of deposition by the precursor alone, or a window's upper end, is therefore no sign that it's stable. In the other limit, if its carbon can also become graphite with no barrier, which may be too easy, the precursor alone first goes on depositing at 375 °C in rev-vdW-DF2. Only bare C atoms and chains become graphite, so any other fragments can jam the face, and delay that by over 100 K.", "rev-vdW-DF2": 648.0, "r²SCAN+rVV10": 698.0, "optB88-vdW": 723.0}, {"member": "ZrCpCl3", "note": "No temperature can be given in RPBE. The precursor's carbon has no sink in the model's main runs, so any that stays shuts the face, and limits the growth by assumption. A lack of deposition by the precursor alone, or a window's upper end, is therefore no sign that it's stable. In the other limit, if its carbon can also become graphite with no barrier, which may be too easy, the precursor alone first goes on depositing at 450 °C in rev-vdW-DF2. Only bare C atoms and chains become graphite, so any other fragments can jam the face, and delay that by over 100 K. In r²SCAN+rVV10 the equations couldn't be integrated at some temperatures up to 400 °C, which count as giving no growth.", "rev-vdW-DF2": 723.0, "r²SCAN+rVV10": 748.0, "optB88-vdW": 723.0}], "agreement": {"margin": 25.0, "all methods": {"on_each_member's_sign": {"agree": 5, "disagree": 0}, "on_each_pair's_order": {"agree": 4, "disagree": 0, "too_close_to_tell": 6}}, "r²SCAN+rVV10 against rev-vdW-DF2": {"on_each_member's_sign": {"agree": 5, "disagree": 0}, "on_each_pair's_order": {"agree": 9, "disagree": 0, "too_close_to_tell": 1}, "mean_difference": 50.0, "mean_absolute_difference_as_percent_of_the_mean_size": 7.3, "mean_absolute_difference_in_changes_between_members_as_percent_of_their_mean_size": 14.8}, "optB88-vdW against rev-vdW-DF2": {"on_each_member's_sign": {"agree": 5, "disagree": 0}, "on_each_pair's_order": {"agree": 4, "disagree": 0, "too_close_to_tell": 6}, "mean_difference": 5.0, "mean_absolute_difference_as_percent_of_the_mean_size": 3.7, "mean_absolute_difference_in_changes_between_members_as_percent_of_their_mean_size": 33.3}}}, {"quantity": "the width of the film's window of self-limited growth up to 400 °C, in K (25 for each temperature in it)", "methods_and_checks": ["Our own mean-field simulations of thermal ALD on one face of the film, every 25 °C from 50 to 650 °C, with rate constants from plane-wave DFT: rev-vdW-DF2's structures and vibrations, and each functional's single points. Doses are 10 Pa of the precursor for 2 s and 100 Pa of each co-reactant for 10 s. optB88-vdW is close kin to rev-vdW-DF2, and RPBE has no dispersion, which can give a molecule a false barrier to landing. The model has only the film's own surface and buries free carbon only where a quantity says so, so it can miss the decomposition that ends a real window. It assumes that by-products never return, so that an uphill cycle can run, that a dose of Si or B limits itself, and that just one layer of a compound film can react in a cycle, and mixes freely. It also assumes that H and a co-reactant's own species don't crowd the precursor's, though in DFT's layers they do. Many windows rest on that, so a note gives rev-vdW-DF2's value with shared crowding where it differs. Each cycle has its own list of steps, whose choice can change a carbon-bearing precursor's growth hundreds of times, and decide whether there is any. A full layer can jam, since a step's products need their whole size in it, which can give a false lack of growth. Growth can be very sensitive to those sizes: making one residue 7% smaller cut one cycle's a hundredfold, and giving fragments that differ only in H their own sizes, in place of one, moved some onsets by over 200 K, in several functionals alike. Growth counts as the film's where it's near its composition, the precursor doesn't go on depositing with its residues, and no one foreign solid stays favoured, with over one atom a nm² of its foreign elements on the face, through all the doses (in unlimited growth, the precursor's) of the last cycle, or of most of the last ones where they swing. One usually is after some dose, so a real film may be impure. Growth doesn't count as self-limited where a longer dose of the precursor, or of a co-reactant with Al or Zn, was found to raise the deposit steeply, to several layers. All four functionals put every checked deposition from a halide, a carbonyl or RuO4 too far uphill, by about half of its enthalpy's mean size, so a lack of growth, or etching, may be false even where they agree. This model missed our pass mark against published processes (70% of each outcome right, and temperatures within 50 K, better than guessing their median and 75% in order). So did an earlier version, whose cases guided its changes. It ran at its own doses, on flat faces, and is fitted to no case, but wasn't built blind to any. Growth counted, self-limited or not, at any temperature that the paper tried, unless one foreign solid stayed favoured. The figures are rev-vdW-DF2's. Its new cases are too few for a pass. Of 6 processes that grew the metal, it grew it in 3, but all of those are just old cases with one more dose. In 6 that grew an oxide or a nitride, it grew no metal, but nothing else either. For 7 precursors, its temperatures of decomposition were a mean 219 K from the published ones (42% of the absolute temperature; +162 K with its sign), or 120 K (23%; +40 K) if their carbon can become graphite, against 85 K for guessing their median. Many of the published ones are only upper bounds, and one is disputed. On the old cases, which are no test of the changes, it grew the metal in 19 of the 24 that did (RPBE in 4, and rev-vdW-DF2 in 2 if every adsorbate crowds every other), and wrongly in 3 of the 11 that didn't. It was off by 78 K (16%; +58 K) in 18 lowest reported temperatures of growth, against 47 K for guessing, and by 267 K (50%; +255 K) in 8 of decomposition, or 126 K (24%; +37 K) with graphite, against 86 K. Temperatures outside 50 to 650 °C count as those ends, and without graphite 9 of the 15 precursors didn't decompose below 650 °C. Most of the processes that grew the metal burn the ligands of Ru, Rh or Ir, and none confirms the model's growth from a chloride, or of a silicide or an aluminide. The model also missed our pass mark on published processes for Co, Cu, Ni, Pt, W and four nitrides, with no silicide or aluminide among them. They were listed beforehand, but the model was then changed after runs on closely related cycles, and a few weren't calculated. In rev-vdW-DF2 it grew the metal in 13 of 15 that did (7 if every adsorbate crowds every other, and 4 in RPBE), though two of those were only a Cu precursor's own decomposition. The count stayed at 13 until more of nitrogen's steps were added, which made it 14, but that came after these results had been seen, so the gain is no test. It grew the metal in just 2 of 12 more that had been set aside as poorer tests. It grew a conducting nitride in 2 of 10 that did, and only from 450 °C. Of 28 that gave an oxide, another nitride or nothing, it wrongly grew the conductor in 11 (4 with that crowding), and nothing in 14. With O₂ or O₃ as the only co-reactant, all 12 processes of Co, Cu, Ni and W really gave oxides, but it gave the metal in 7. It was off by a mean 122 K (23% of the absolute temperature; +89 K with its sign) in 11 lowest reported temperatures of growth, most of all on the nitrides, against 79 K for guessing their median. In 11 temperatures of decomposition, many only bounds and none on Cu or Ni, it was off by 264 K (51%; +264 K), or 135 K (26%; +84 K) with graphite, against 66 K. Those figures count as 650 °C the 2 that didn't grow below that, and the 7 that didn't decompose (1 with graphite)."], "members": [{"member": "Zr(CH3)2Cp2", "note": "The precursor's carbon has no sink in the model's main runs, so any that stays shuts the face, and limits the growth by assumption. A lack of deposition by the precursor alone, or a window's upper end, is therefore no sign that it's stable. In the other limit, if its carbon can also become graphite with no barrier, which may be too easy, the precursor alone first goes on depositing at 500 °C in rev-vdW-DF2. Only bare C atoms and chains become graphite, so any other fragments can jam the face, and delay that by over 100 K.", "rev-vdW-DF2": 0.0, "r²SCAN+rVV10": 0.0, "optB88-vdW": 0.0, "RPBE": 0.0}, {"member": "Zr(CH3O)(MeCp)2(CH3)", "note": "The precursor's carbon has no sink in the model's main runs, so any that stays shuts the face, and limits the growth by assumption. A lack of deposition by the precursor alone, or a window's upper end, is therefore no sign that it's stable. In the other limit, if its carbon can also become graphite with no barrier, which may be too easy, the precursor alone still stops up to 650 °C in rev-vdW-DF2. Other residues, or fragments that don't reach bare C, can still shut the face, so that is no sign of stability either.", "rev-vdW-DF2": 0.0, "r²SCAN+rVV10": 0.0, "optB88-vdW": 0.0, "RPBE": 0.0}, {"member": "Zr(N(CH3)2)3Cp", "note": "The precursor's carbon has no sink in the model's main runs, so any that stays shuts the face, and limits the growth by assumption. A lack of deposition by the precursor alone, or a window's upper end, is therefore no sign that it's stable. In the other limit, if its carbon can also become graphite with no barrier, which may be too easy, the precursor alone first goes on depositing at 500 °C in rev-vdW-DF2. Only bare C atoms and chains become graphite, so any other fragments can jam the face, and delay that by over 100 K.", "rev-vdW-DF2": 0.0, "r²SCAN+rVV10": 0.0, "optB88-vdW": 0.0, "RPBE": 0.0}, {"member": "Zr(N(CH3)2)4", "note": "Any metal from the precursor by itself grows at this compound face's rates, though it would soon cover the face, so such growth may be false. The precursor's carbon has no sink in the model's main runs, so any that stays shuts the face, and limits the growth by assumption. A lack of deposition by the precursor alone, or a window's upper end, is therefore no sign that it's stable. In the other limit, if its carbon can also become graphite with no barrier, which may be too easy, the precursor alone first goes on depositing at 225 °C in rev-vdW-DF2. Only bare C atoms and chains become graphite, so any other fragments can jam the face, and delay that by over 100 K. Near or below the simulated amounts of N*, DFT's layers rebuild the face or react, so their saturation is unsure, and a real face may go on reacting.", "rev-vdW-DF2": 0.0, "r²SCAN+rVV10": 0.0, "optB88-vdW": 0.0, "RPBE": 0.0}, {"member": "ZrBr4", "note": "In rev-vdW-DF2 at 300 to 400 °C a dose converts or removes nearly all of the main solid in the one layer within reach, so with a deeper reach it might go on.", "rev-vdW-DF2": 0.0, "r²SCAN+rVV10": 0.0, "optB88-vdW": 0.0, "RPBE": 0.0}, {"member": "ZrCl4", "note": "In rev-vdW-DF2 at 300 to 400 °C a dose converts or removes nearly all of the main solid in the one layer within reach, so with a deeper reach it might go on.", "rev-vdW-DF2": 0.0, "r²SCAN+rVV10": 0.0, "optB88-vdW": 0.0, "RPBE": 0.0}, {"member": "ZrCp2Cl2", "note": "The precursor's carbon has no sink in the model's main runs, so any that stays shuts the face, and limits the growth by assumption. A lack of deposition by the precursor alone, or a window's upper end, is therefore no sign that it's stable. In the other limit, if its carbon can also become graphite with no barrier, which may be too easy, the precursor alone first goes on depositing at 375 °C in rev-vdW-DF2. Only bare C atoms and chains become graphite, so any other fragments can jam the face, and delay that by over 100 K.", "rev-vdW-DF2": 0.0, "r²SCAN+rVV10": 0.0, "optB88-vdW": 0.0, "RPBE": 0.0}, {"member": "ZrCpCl3", "note": "The precursor's carbon has no sink in the model's main runs, so any that stays shuts the face, and limits the growth by assumption. A lack of deposition by the precursor alone, or a window's upper end, is therefore no sign that it's stable. In the other limit, if its carbon can also become graphite with no barrier, which may be too easy, the precursor alone first goes on depositing at 450 °C in rev-vdW-DF2. Only bare C atoms and chains become graphite, so any other fragments can jam the face, and delay that by over 100 K. In r²SCAN+rVV10 the equations couldn't be integrated at some temperatures up to 400 °C, which count as giving no growth.", "rev-vdW-DF2": 0.0, "r²SCAN+rVV10": 0.0, "optB88-vdW": 0.0, "RPBE": 0.0}, {"member": "ZrF4", "note": "AlF or AlF3 or ZrF3 leaves as fast as its vapour pressure in the model allows at 275 to 425 °C in rev-vdW-DF2; 425 to 600 °C in r²SCAN+rVV10; 275 to 375 and 450 to 475 °C in optB88-vdW. That rate is an upper bound, and the pressure can be several powers of ten off, so any etching, onset or end of growth there is unsure. In rev-vdW-DF2 ZrF4's dose is over 10,000 times its vapour pressure at 50 to 225 °C, so it would probably just condense there. The model doesn't let it, so any growth there may be false. In rev-vdW-DF2 at 375 to 400 °C a dose converts or removes nearly all of the main solid in the one layer within reach, so with a deeper reach it might go on.", "rev-vdW-DF2": 0.0, "r²SCAN+rVV10": 0.0, "optB88-vdW": 0.0, "RPBE": 0.0}, {"member": "ZrI4", "note": "In rev-vdW-DF2 at 250 to 400 °C a dose converts or removes nearly all of the main solid in the one layer within reach, so with a deeper reach it might go on.", "rev-vdW-DF2": 0.0, "r²SCAN+rVV10": 0.0, "optB88-vdW": 0.0, "RPBE": 0.0}], "agreement": {"margin": 25.0, "all methods but RPBE": {"on_each_member's_sign": {"agree": 0, "disagree": 0, "too_close_to_tell": 10}, "on_each_pair's_order": {"agree": 0, "disagree": 0, "too_close_to_tell": 45}}, "all methods": {"on_each_member's_sign": {"agree": 0, "disagree": 0, "too_close_to_tell": 10}, "on_each_pair's_order": {"agree": 0, "disagree": 0, "too_close_to_tell": 45}}, "r²SCAN+rVV10 against rev-vdW-DF2": {"on_each_member's_sign": {"agree": 0, "disagree": 0, "too_close_to_tell": 10}, "on_each_pair's_order": {"agree": 0, "disagree": 0, "too_close_to_tell": 45}, "mean_difference": 0.0, "mean_absolute_difference_as_percent_of_the_mean_size": null, "mean_absolute_difference_in_changes_between_members_as_percent_of_their_mean_size": null}, "optB88-vdW against rev-vdW-DF2": {"on_each_member's_sign": {"agree": 0, "disagree": 0, "too_close_to_tell": 10}, "on_each_pair's_order": {"agree": 0, "disagree": 0, "too_close_to_tell": 45}, "mean_difference": 0.0, "mean_absolute_difference_as_percent_of_the_mean_size": null, "mean_absolute_difference_in_changes_between_members_as_percent_of_their_mean_size": null}, "RPBE against rev-vdW-DF2": {"on_each_member's_sign": {"agree": 0, "disagree": 0, "too_close_to_tell": 10}, "on_each_pair's_order": {"agree": 0, "disagree": 0, "too_close_to_tell": 45}, "mean_difference": 0.0, "mean_absolute_difference_as_percent_of_the_mean_size": null, "mean_absolute_difference_in_changes_between_members_as_percent_of_their_mean_size": null}}}]}